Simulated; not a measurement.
{"property": "segregation of a dopant, solute or vacancy to a planar fault", "host": "BP", "host_structure": "zinc-blende", "fault": "coherent twin boundary on (1 1 1)", "guest": "Ca on a site of B, at a charge of −1", "series": ["Guests on sites of B at the coherent twin boundary on (1 1 1) in zinc-blende BP"], "definition": "A segregation energy is that of the cell with the guest at a site, less that with it at the reference, 8.8 Å from the fault's middle. A negative one means that the fault binds the guest. The twin is a rotated one, which keeps the crystal's polarity. The cell has a uniform background of opposite charge, and no free carriers. The record is for this charge alone, which needn't be the stable one. The fault is polar: in r²SCAN an electron's potential energy steps by −0.045 eV across it, as the height rises towards the cation face. So a negative guest lies 0.045 eV higher anywhere below the fault, until free carriers screen the step. Its energies are shifted to count from the crystal on the other side, with the repeated cell's own field taken out. Every method takes r²SCAN's step, so they agree more than they otherwise would. ", "method": "r²SCAN in VASP 6.6.1, with plane waves and PAW, in a fixed periodic cell of 336 sites, in which the faults lie 18 Å apart and the guest 11.1 Å from its images. The learned potential PET-MAD, which knows no charge, relaxed 24 starts, with the guest or its neighbours pushed off each site. r²SCAN relaxed every atom, from each ideal site and from a form off it, and from six pushes of the guest or a neighbour, shaken and without symmetry. It took the PAW files P, B and Ca_sv, and our own optimiser moved the atoms. Any Bader charges are critic2's, on VASP's grid, and any moments are within the PAW spheres. The plane waves had a cutoff of 400 eV, with Gaussian smearing of 0.01 eV, and energies are taken to zero width. The k-mesh was 2×2×1, shifted off Γ. Each final structure was run with and without spin, unless it had closed shells and a gap of over 0.4 eV, and the lower state kept. HSE06 and PBEsol repeated the main sites as single points on r²SCAN's structures, at 400 and 400 eV. The structures were scaled by 0.998 for PBEsol, which brings the pure host to that functional's own volume. HSE06 began from r²SCAN's spin, at the one k-point (¼, ¼, ¼) and with a coarser grid for the orbitals, and its energies add r²SCAN's change from those to its own mesh and grid. There is no spin–orbit coupling, and no vibration or temperature. Neighbours are listed out to 2.39 Å, or to 1.22 times the nearest one's distance if that is more. The clean fault's and the perfect crystal's values are from smaller cells, with their own meshes and cutoffs. VASP's warning BRMIX is harmless where it comes from starting a charged cell with neutral atoms' densities.", "known_errors": "No segregation energy has been checked against a measurement. Wider or longer cells moved ten guests' energies by 0.003 eV (3%) on average, and at most by 0.019. A search with about three times the starts, and harder shakes, changed one of 32 cases drawn at random by over 0.01 eV: an interstitial H, by 0.08. None of those guests had a lone pair. Any checks and tests that are quoted were made in another program, our DFT code, on like cells. On 33 cases in semiconductors, the two programs' segregation energies differed on average by 0.005 eV (2%) in r²SCAN and 0.004 (2%) in HSE06, and at most by 0.04 of 1.5 eV.", "segregation_energy_on_the_site_nearest_the_fault's_middle_eV": {"r2SCAN": -0.028, "HSE06": -0.038, "PBEsol": 0.008}, "agreement": "A method is within 0.01 of zero, so the sign is unsure. They span 0.046, or 186% of their mean size.", "lowest_site_near_the_fault": {"height_ang": 1.65, "segregation_energy_eV": {"r2SCAN": -0.475, "HSE06": -0.493, "PBEsol": -0.495}}, "sites": [{"height_ang": -0.99, "segregation_energy_eV": {"r2SCAN": -0.028, "HSE06": -0.038, "PBEsol": 0.008}, "r2SCAN": {"without_the_guest": {"stacking": "hexagonal", "neighbours_ang": "3 P at 1.963, 1 P at 1.986"}, "neighbours_ang": "1 P at 2.428, 1 P at 2.487, 1 P at 2.502, 1 P at 2.557, 1 B at 2.800, 1 B at 2.839", "move_off_the_site_ang": 0.63, "gap_on_a_mesh_that_misses_the_band_edges_eV": 0.88}}, {"height_ang": 1.65, "segregation_energy_eV": {"r2SCAN": -0.475, "HSE06": -0.493, "PBEsol": -0.495}, "r2SCAN": {"without_the_guest": {"stacking": "cubic", "neighbours_ang": "4 P at 1.963"}, "neighbours_ang": "2 P at 2.495, 1 P at 2.573, 1 P at 2.628, 2 B at 2.768, 2 B at 2.925, 1 P at 3.042", "move_off_the_site_ang": 0.73, "bader_charge_e": 1.3, "gap_on_a_mesh_that_misses_the_band_edges_eV": 0.67}}, {"height_ang": -3.61, "segregation_energy_eV": {"r2SCAN": 0.216}, "r2SCAN": {"without_the_guest": {"stacking": "cubic", "neighbours_ang": "4 P at 1.962"}, "neighbours_ang": "1 P at 2.420, 1 P at 2.452, 1 P at 2.492, 1 P at 2.595, 1 B at 2.667, 1 B at 2.881", "move_off_the_site_ang": 0.68, "gap_on_a_mesh_that_misses_the_band_edges_eV": 0.71}}, {"height_ang": 4.26, "segregation_energy_eV": {"r2SCAN": 0.018}, "r2SCAN": {"without_the_guest": {"stacking": "cubic", "neighbours_ang": "4 P at 1.962"}, "neighbours_ang": "1 P at 2.431, 2 P at 2.470, 1 P at 2.614, 1 B at 2.656", "move_off_the_site_ang": 0.68, "gap_on_a_mesh_that_misses_the_band_edges_eV": 0.88}}, {"height_ang": 6.88, "segregation_energy_eV": {"r2SCAN": -0.018}, "r2SCAN": {"without_the_guest": {"stacking": "cubic", "neighbours_ang": "4 P at 1.962"}, "neighbours_ang": "1 P at 2.434, 2 P at 2.470, 1 P at 2.618, 1 B at 2.656", "move_off_the_site_ang": 0.68, "bader_charge_e": 1.3, "gap_on_a_mesh_that_misses_the_band_edges_eV": 0.86}}, {"height_ang": -8.84, "role": "the reference", "stands_at_eV": 0.045, "r2SCAN": {"without_the_guest": {"stacking": "cubic", "neighbours_ang": "4 P at 1.962"}, "neighbours_ang": "1 P at 2.436, 2 P at 2.470, 1 P at 2.623, 1 B at 2.652", "move_off_the_site_ang": 0.68, "gap_on_a_mesh_that_misses_the_band_edges_eV": 0.83}}], "clean_fault_r2SCAN": {"energy_mJ_per_m2": 18.8, "expansion_along_the_normal_ang": 0.023, "volume_for_each_site_ang3": 11.65}, "perfect_crystal_r2SCAN": {"space_group": "F-43m (216)", "unstrained_cell_to_which_the_indices_refer": {"a_ang": 4.532, "b_ang": 4.532, "c_ang": 4.532, "alpha": 90.0, "beta": 90.0, "gamma": 90.0}, "bulk_modulus_at_fixed_shape_and_sites_GPa": 170, "unstrained_gap_on_its_own_denser_mesh_eV": 1.44}, "structures_r2SCAN": {"about": "The atoms are those nearest the guest, in Å from it, with z along the fault's normal.", "cell_ang": [[9.614, -5.551, 0.0], [0.0, 11.101, 0.0], [0.0, 0.0, 36.678]], "at_a_height_of_-0.99_ang": ["Ca 0.000 0.000 0.000", "P -0.038 -0.171 2.422", "P 1.811 0.900 -1.447", "P -1.856 0.885 -1.426", "P -0.035 -2.164 -1.361", "B 1.632 0.805 2.128", "B -1.703 0.806 2.123", "B -0.034 -2.091 2.112", "B 1.609 2.658 -0.641", "B -1.676 2.656 -0.640", "B 3.230 -0.142 -0.637", "P 1.573 2.618 1.371", "B -3.296 -0.142 -0.635", "P -1.643 2.619 1.370", "B 1.576 -2.973 -0.633", "B -1.645 -2.974 -0.632", "P 3.171 -0.152 1.371", "P -3.241 -0.152 1.371", "P 1.567 -2.939 1.370"], "at_the_reference": ["Ca 0.000 0.000 0.000", "P 0.347 0.185 2.404", "P -1.542 1.281 -1.439", "P 0.351 -1.984 -1.431", "P 1.991 1.136 -1.275", "B -1.337 -0.786 2.152", "B 0.323 2.102 2.112", "B -2.930 0.193 -0.613", "B -1.285 -2.653 -0.612", "B 1.995 -0.793 2.112", "P -2.881 0.183 1.387", "P -1.270 -2.607 1.387", "B -1.326 3.006 -0.606", "B 1.952 -2.672 -0.606", "P -1.288 2.948 1.376", "P 1.921 -2.611 1.376", "P -2.880 -1.677 -1.250", "B 1.945 2.960 -0.595", "B 3.547 0.184 -0.595"]}, "run_times": ["r²SCAN relaxation of the perfect crystal, in VASP (2 atoms): 55 s on 16 vCPUs (Intel Xeon).", "r²SCAN relaxation of a fault, with single points of it and of the perfect crystal, in VASP, 2 runs (28 to 52 atoms): 239 to 686 s each on 32 vCPUs (AMD EPYC, Intel Xeon).", "a search of a guest's sites and forms on the learned potential PET-MAD (336 atoms): 212 s on 16 vCPUs (Intel Xeon).", "r²SCAN runs of the wide cell without a guest, in VASP, 2 runs (336 atoms): 875 to 25,003 s each on 32 vCPUs (AMD EPYC).", "r²SCAN relaxation and single point of a guest at one site, in VASP, 48 runs (336 atoms): 6,735 to 52,128 s each on 32 vCPUs (AMD EPYC, Intel Xeon).", "HSE06 single points on r²SCAN's structures, in VASP, 3 runs (336 atoms): 2,823 to 3,215 s each on 32 vCPUs (AMD EPYC, Intel Xeon).", "PBEsol search for the perfect crystal's volume, in VASP (2 atoms): 14 s on 16 vCPUs (AMD EPYC).", "PBEsol single points on r²SCAN's structures, in VASP, 3 runs (336 atoms): 706 to 818 s each on 32 vCPUs (AMD EPYC)."]}